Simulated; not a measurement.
{"formula": "Ca2Sc2Ge2O", "space_group": "I4/mmm", "property": "Bader charges", "method": {"name": "r²SCAN, with Bader's analysis of the density", "program": "our DFT code", "known_error": "In our tests on over 100 crystals, our DFT code's and VASP's mean charges of an element differed by 0.01 e in the median, and by about 0.3 e at most, in perchlorates, where our DFT code's match a calculation with all the electrons."}, "notes": ["A Bader charge is not an oxidation state: in a salt it's usually smaller, and in an alloy it also counts how the atoms share the space.", "Our own script averages the atoms' charges, and gives any maximum of the density on a bond between two like atoms of a non-metal or metalloid to those atoms.", "Electrons between the atoms, as in an electride, count as an atom's unless the density has a maximum there."], "caution": "The crystal's structure or ground state is in some doubt; see the notes after the results.", "values": {"mean_charges_e": {"Ca": 1.39, "Sc": 1.6, "Ge": -2.23, "O": -1.51}, "mean_basin_volumes_Å3": {"Ca": 15.0, "Sc": 11.0, "Ge": 39.6, "O": 13.1}}, "structure": {"cell": {"a": 4.316, "c": 15.479}, "sites": [["Ca", "4e", 0, 0, 0.172], ["Sc", "4c", 0, 0.5, 0], ["Ge", "4e", 0, 0, 0.375], ["O", "2a", 0, 0, 0]], "relaxed_in": "r²SCAN", "starting_structure": "a guess, made by putting other elements into another crystal's structure, and relaxing or resizing it with learned potentials"}, "ground_state": {"method": "r²SCAN", "program": "our DFT code", "energy_above_hull_meV_per_atom": 0, "magnetic_order": "none"}, "notes_on_the_results": {"notes": ["The remaining notes are on the crystal's structure and ground state.", "The ground state's bands, in r²SCAN, touch or overlap only slightly, and that functional can close a real gap."]}, "run_times": {"this_property": ["Our DFT code, r²SCAN single point with Bader charges (7 atoms, 800 k-points): 16 s on 4 vCPUs (AMD EPYC)."]}}